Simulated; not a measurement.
{"series": "Local modes of Ge_Ga–H_i(0) across hosts", "what_changes": "the host", "about": "These values are gathered from the members' own records, and the series may have further members that aren't given here. A pair of members is compared in the methods that have both. The methods disagree on it if two put it in opposite orders, each by more than any stated margin, and it's otherwise too close to tell if one is within that margin. Signs are counted likewise. A percentage is null where the mean size is within the margin. Agreement between methods doesn't show that they're right.", "quantities": [{"quantity": "the harmonic wavenumber of the highest local vibrational mode of the defect's light atoms and their neighbours, in cm⁻¹", "methods_and_checks": ["Plane-wave PAW DFT in VASP, by finite displacements, in cells of 64 to 224 sites. Each method relaxes the defect itself, on one fixed lattice. A mode counts as local only outside the host's phonon bands, so a defect with none may still vibrate faster than one whose mode lies in a gap between them. Another method's value is for the mode that is highest in r²SCAN, though it may not be that method's own highest. It's r²SCAN's value times their ratio, which may be from a smaller cell or fewer k-points. A small v is a vacancy. For modes of H, r²SCAN passed a check against 43 measured lines, mostly stretches, in Si, Ge, III–V and II–VI compounds and oxides. Taking the anharmonic fundamental where one is given, it was 3.3% off on average and 12% at worst, and its changes between defects in one host were 15% off, with the right sign in all 61 that were over 3%. Ten of those stretches have only a harmonic value, which was 5% too high on average. With the same anharmonic shifts, HSE06 was about 4% off (mostly too high), PBEsol 6% (mostly too low) and RPBE 3%."], "members": [{"member": "wurtzite GaN", "note": "In r²SCAN it lies 131% above the host's phonon bands. The light atom with the largest share is H (98%), which is nearest to Ge at 1.66 Å and Ga at 1.92 Å.", "r²SCAN": 1717.0, "HSE06": 1702.0, "PBEsol": 1647.0, "RPBE": 1664.0}, {"member": "β-Ga₂O₃", "note": "In r²SCAN it lies 148% above the host's phonon bands. The light atom with the largest share is H (98%), which is nearest to Ge at 1.57 Å and Ga at 1.82 Å.", "r²SCAN": 2003.0, "HSE06": 2000.0, "PBEsol": 1891.0, "RPBE": 1953.0}], "agreement": {"margin": 10.0, "all methods": {"on_each_member's_sign": {"agree": 2, "disagree": 0}, "on_each_pair's_order": {"agree": 1, "disagree": 0}}, "HSE06 against r²SCAN": {"on_each_member's_sign": {"agree": 2, "disagree": 0}, "on_each_pair's_order": {"agree": 1, "disagree": 0}, "mean_difference": -9.0, "mean_absolute_difference_as_percent_of_the_mean_size": 0.5, "mean_absolute_difference_in_changes_between_members_as_percent_of_their_mean_size": 4.2}, "PBEsol against r²SCAN": {"on_each_member's_sign": {"agree": 2, "disagree": 0}, "on_each_pair's_order": {"agree": 1, "disagree": 0}, "mean_difference": -91.0, "mean_absolute_difference_as_percent_of_the_mean_size": 4.9, "mean_absolute_difference_in_changes_between_members_as_percent_of_their_mean_size": 14.7}, "RPBE against r²SCAN": {"on_each_member's_sign": {"agree": 2, "disagree": 0}, "on_each_pair's_order": {"agree": 1, "disagree": 0}, "mean_difference": -51.5, "mean_absolute_difference_as_percent_of_the_mean_size": 2.8, "mean_absolute_difference_in_changes_between_members_as_percent_of_their_mean_size": 1.0}}}]}